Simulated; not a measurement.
{"formula": "Ni3Pd3Sn2", "space_group": "Pmmm", "property": "orbital make-up of the electronic states", "method": {"name": "r²SCAN, with Löwdin's projections of the states", "program": "our DFT code", "known_error": "In our tests on 61 crystals, our DFT code and VASP agreed within 0.05 eV on a centre and 1 point on a share nine times in ten, but another choice of orbitals often changes a share by 10 to 60% of itself, and typically moves a centre by 0.1 eV, or by 0.3 for an early metal's d and 0.7 for a metal's p."}, "notes": ["Our DFT code projects the states on free atoms' orbitals, made orthogonal by Löwdin's method, and our own script averages over energy, so counts and shares are approximate.", "A shell's centre is the mean energy of the middle 80% of its filled states, over all its element's atoms, and its marks are the means around their 10% and 90% points. Its count includes its share of the bonds, so a formally empty shell has one too.", "Energies are from the Fermi level, and states are counted down to −12 eV, or −17 for Sn 5s and Sn 5p. A shell may have gaps between its marks, so its centre is a mean and needn't be a level. Weight in a distant band can pull a mark far out, and the centre too.", "Densities of states are of both spins, and are converged to about 5%, except beside narrow peaks and in dips. Those at the Fermi level are averaged over about 0.1 eV, so beside a steep edge they take in its tail.", "The rest of the states lies in shells that aren't named, such as most elements' outer s, or in no orbital, as between the atoms. Most metals' empty p shells aren't projected on, so their neighbours' counts and shares take in part of that weight.", "These states are calculated without spin–orbit coupling, which would split Sn 5p."], "structure": {"cell": {"a": 3.877, "b": 3.882, "c": 7.628}, "sites": [["Ni", "1a", 0, 0, 0], ["Ni", "1c", 0, 0, 0.5], ["Ni", "1f", 0.5, 0.5, 0], ["Pd", "1h", 0.5, 0.5, 0.5], ["Pd", "2r", 0, 0.5, 0.2392], ["Sn", "2s", 0.5, 0, 0.2425]], "relaxed_in": "r²SCAN", "starting_structure": "a guess, made by putting other elements into another crystal's structure, and relaxing or resizing it with learned potentials"}, "values": {"filled_shells": {"Ni 3d": {"electrons_per_atom": 8.9, "centre_eV": -1.32, "lower_mark_eV": -3.2, "upper_mark_eV": -0.4}, "Pd 4d": {"electrons_per_atom": 9.3, "centre_eV": -3.24, "lower_mark_eV": -5.0, "upper_mark_eV": -1.2}, "Sn 5s": {"electrons_per_atom": 1.4, "centre_eV": -7.95, "lower_mark_eV": -10.0, "upper_mark_eV": -1.3}, "Sn 5p": {"electrons_per_atom": 2.7, "centre_eV": -4.32, "lower_mark_eV": -6.5, "upper_mark_eV": -1.5}}, "states_at_the_fermi_level_per_eV_per_atom": 0.39, "mean_states_per_eV_per_atom_in_ranges_from_the_fermi_level": {"−1.5 to 0 eV": 1.94, "−0.3 to 0 eV": 1.09, "0 to 0.3 eV": 0.18, "0 to 1.5 eV": 0.38}, "shares_at_the_fermi_level_percent": {"Ni 3d": 64, "Pd 4d": 24, "Sn 5p": 3, "Sn 5s": 2, "the rest": 7}, "states_at_the_fermi_level_per_eV_per_atom_of_its_element": {"Ni 3d": 0.67, "Pd 4d": 0.26, "Sn 5s": 0.024, "Sn 5p": 0.048}}, "ground_state": {"method": "r²SCAN", "program": "our DFT code", "energy_above_hull_meV_per_atom": 63, "magnetic_order": "none"}, "notes_on_the_results": {"notes": ["Within 1.5 eV of the Fermi level the density of states, per eV and atom and averaged over about 0.1 eV, is highest (3.44) at −1.05 eV. It stays above half of that from −1.33 to −0.58 eV. Within 1.5 eV of the Fermi level it is lowest (0.16) at +0.20 eV."]}, "run_times": {"this_property": ["Our DFT code, r²SCAN single point with density of states (8 atoms, 405 k-points, 2,601-point k-mesh for the density of states): 24 s on 16 vCPUs (AMD EPYC)."]}}